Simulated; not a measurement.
{"material": "Pbam Bi₂Al₄O₉(010) on R-3m Bi₂Te₂S(0001)", "family": "junctions of semiconductors and insulators", "design": {"substrate": "Bi2Te2S", "film": "Bi2Al4O9", "fit": 1}, "method": "One abrupt interface between two stoichiometric slabs in vacuum, at 0 K, with the film strained to the substrate. Indices are on the axes of each space group's standard setting. Each crystal was relaxed beforehand in r²SCAN+rVV10 in VASP. The learned potential PET-MAD ranked its faces and endings, and with D3 chose the arrangement, and but for magnetic metals and some other magnets set the film's thinning and inner displacements and each slab's far face, which DFT holds as they are. r²SCAN+rVV10 in our DFT code (PAW, 480 eV, dipole correction) relaxed up to 6 Å on each side of the interface, and the same atoms of each slab alone, for up to three pairs of endings. The values are those of the pair with the highest work of separation less the cost of its two cuts, which is the potential's less what the bare slabs gain in DFT. Band edges are those of the unstrained bulk crystals in HSE06, plus any spin–orbit shift, lined up by the atoms' potentials in each slab's middle, and followed to the interface along any field there. The spin–orbit shifts of Bi₂Te₂S and Bi₂Al₄O₉ are HSE06's own, on that build. They're how far the whole zone's edges move, against the mean potential, when the coupling is turned on.", "check_against_measurements": {"summary": "The valence offsets were compared with published measurements on 103 pairs, whatever face was measured, and the conduction offsets on 40, many of them derived from measured gaps. They were 0.91 and 0.93 eV off (root mean square). Half of the valence offsets were within 0.38 eV, but 19 missed by over 1 eV, and the worst by 3.9 eV. Sorted afterwards, those with a face that is said to be made neutral by a partly filled plane, or with a warning of a field, did no better than predicting no change, and those with a gap of over 6 eV were about 1.2 eV off. The work and the dipole are unchecked. About a fifth of the library was added after this comparison: most of its magnets, ordered alloys and semimetals, every crystal of over 24 atoms, and those with Pr, Nd or a noble gas.", "properties": {"valence offset": {"bar": "missed, with a mean error in a change of 0.92 eV, against a bar of 0.35 and 1.76 for predicting no change", "least_change_taken_as_resolved": "0.95 eV"}, "conduction offset": {"bar": "missed, with a mean error in a change of 0.70 eV, against a bar of 0.35 and 1.42 for predicting no change", "least_change_taken_as_resolved": "0.95 eV"}}}, "known_limit": "Our DFT code often warns that a k-mesh, which is shifted off Γ, lacks the crystal's symmetry. For 107 bulk crystals with that warning, the HSE06 gaps were within 0.1 eV of VASP's. Its effect on the slabs is untested.", "warnings": ["Only those faces of Bi₂Al₄O₉ that have small cells were tried, so it may have one of lower energy.", "Nothing tests how far the two crystals would react in time, or whether this interface could be grown. Other faces, endings or oxygen contents can give very different values."], "caution": "Some of these results are doubtful; see the notes after them.", "substrate": {"formula": "Bi2Te2S", "space_group": "R-3m", "lattice_lengths_A": [4.259, 4.259, 30.581], "face": "(0001)", "cells_in_the_ending": 1, "outer_planes_before_relaxing": "Te, Bi at 1.8 Å", "on_the_relaxed_bare_face": "each element's outermost atom lies at a depth of 0.0 Å for Te, 1.8 Å for Bi and 3.5 Å for S", "hse06_gap_eV": 0.14, "r2scan_rvv10_gap_without_spin_orbit_coupling_eV": 0.61, "spin_orbit_coupling_included": true, "bare_ionisation_energy_eV": 5.34, "bare_electron_affinity_eV": 5.2}, "film": {"formula": "Bi2Al4O9", "space_group": "Pbam", "lattice_lengths_A": [7.695, 8.102, 5.677], "face": "(010)", "cells_in_the_ending": 1, "outer_planes_before_relaxing": "Bi, O₂ at 0.3 Å, Al at 1.4 Å, O₂ at 2.1 Å", "on_the_relaxed_bare_face": "each element's outermost atom lies at a depth of 0.0 Å for Bi, 0.3 Å for O and 1.5 Å for Al", "note": "The lattice lengths are the unstrained crystal's, and the bare levels the strained film's.", "hse06_gap_eV": 3.81, "r2scan_rvv10_gap_without_spin_orbit_coupling_eV": 3.17, "spin_orbit_coupling_included": true, "bare_ionisation_energy_eV": 6.35, "bare_electron_affinity_eV": 2.54}, "fit": "3 cells of Bi₂Al₄O₉(010) on 8 of Bi₂Te₂S(0001), with [100] along [10-10], in 125.7 Å² and 345 atoms; the film is strained by +0.0% and −4.1% in the plane and +1.7% along its normal", "values": {"valence_offset_eV": -1.0, "conduction_offset_eV": 2.68, "work_of_separation_J_per_m2": 0.17, "shortest_distance_across_A": 3.45, "interface_dipole_eV": 0.02, "alignment": "straddling (type I), with the lower conduction edge in Bi₂Te₂S and the higher valence edge in Bi₂Te₂S"}, "standard_errors": {}, "definitions": {"valence_offset_eV": "The film's valence edge less the substrate's.", "conduction_offset_eV": "The film's conduction edge less the substrate's.", "work_of_separation_J_per_m2": "The energy to part the interface into two relaxed slabs, with the film still strained.", "shortest_distance_across_A": "The shortest distance between an atom of the substrate and one of the film.", "interface_dipole_eV": "How far joining raises the film's levels against the substrate's, from where a common vacuum level puts them."}, "search": ["the learned potential PET-MAD, with D3's dispersion, relaxed 32 placings, and has a work of separation of 0.16 J/m² for this one", "Bi₂Te₂S ends, before relaxing and in one cell of its face, in Te, Bi at 1.8 Å", "Bi₂Al₄O₉ ends, before relaxing and in one cell of its face, in Bi, O₂ at 0.3 Å, Al at 1.4 Å, O₂ at 2.1 Å"], "other_endings": [], "bonding": "shortest distance across 3.45 Å (O–Te, the film's atom first); contacts within 1.17 times their covalent radii and 0.7 Å of both atoms' shortest: none", "structure": {"cell_A": [[0.0, 7.377, 0.0], [-17.037, 0.0, 0.0], [0.0, 0.0, 67.2]], "symbols": "Te Bi S Bi Te Te Bi S Bi Te Te Bi S Bi Te Te Bi S Bi Te Te Bi S Bi Te Te Bi S Bi Te Te Bi S Bi Te Te Bi S Bi Te Te Bi S Bi Te Te Bi S Bi Te Te Bi S Bi Te Te Bi S Bi Te Te Bi S Bi Te Te Bi S Bi Te Te Bi S Bi Te Te Bi S Bi Te Te Bi S Bi Te Te Bi S Bi Te Te Bi S Bi Te Te Bi S Bi Te Te Bi S Bi Te Te Bi S Bi Te Te Bi S Bi Te Te Bi S Bi Te Bi O O Al O O Al Al O O O Al Bi O O O O Bi Al O O Al Al O O O Al Bi O O O O Bi Al O O Al Al O O O Al Bi O O O O Bi Al O O Al Al O O O Al Bi O O O O Bi Al O O Al Al O O O Al O O Bi Bi O O Al O O Al Al O O O Al Bi O O O O Bi Al O O Al Al O O O Al Bi O O O O Bi Al O O Al Al O O O Al Bi O O O O Bi Al O O Al Al O O O Al Bi O O O O Bi Al O O Al Al O O O Al O O Bi Bi O O Al O O Al Al O O O Al Bi O O O O Bi Al O O Al Al O O O Al Bi O O O O Bi Al O O Al Al O O O Al Bi O O O O Bi Al O O Al Al O O O Al Bi O O O O Bi Al O O Al Al O O O Al O O Bi", "substrate_atoms": 120, "positions_from_the_learned_potential_A": [[-10.64, 3.69, 7.54], [-10.64, 1.24, 9.31], [-12.77, 2.46, 11.05], [-10.65, 3.69, 12.78], [-10.65, 1.23, 14.55], [-12.78, 2.46, 17.73], [-12.78, 0.0, 19.51], [-10.65, 1.23, 21.24], [-12.78, 2.46, 22.97], [-12.78, 0.0, 24.75], [-10.65, 1.23, 27.93], [-12.78, 2.46, 29.7], [-12.77, 7.37, 31.42], [-10.68, 1.25, 33.18], [-12.8, 2.47, 34.97], [-12.77, 0.0, 7.54], [-12.77, 4.92, 9.31], [-14.9, 6.15, 11.05], [-12.78, 7.38, 12.78], [-12.78, 4.92, 14.55], [-14.91, 6.15, 17.73], [-14.91, 3.69, 19.51], [-12.78, 4.92, 21.24], [-14.91, 6.15, 22.97], [-14.91, 3.69, 24.75], [-12.78, 4.92, 27.93], [-14.91, 6.15, 29.7], [-14.91, 3.71, 31.42], [-12.79, 4.91, 33.17], [-14.91, 6.2, 34.9], [-6.38, 3.69, 7.54], [-6.38, 1.24, 9.31], [-8.51, 2.46, 11.05], [-6.39, 3.69, 12.78], [-6.39, 1.23, 14.55], [-8.52, 2.46, 17.73], [-8.52, 0.0, 19.51], [-6.39, 1.23, 21.24], [-8.52, 2.46, 22.97], [-8.52, 0.0, 24.75], [-6.39, 1.23, 27.93], [-8.52, 2.46, 29.7], [-8.53, 7.37, 31.44], [-6.41, 1.17, 33.16], [-8.51, 2.42, 34.95], [-8.51, 0.0, 7.54], [-8.51, 4.92, 9.31], [-10.64, 6.15, 11.05], [-8.52, 7.38, 12.78], [-8.52, 4.92, 14.55], [-10.65, 6.15, 17.73], [-10.65, 3.69, 19.51], [-8.52, 4.92, 21.24], [-10.65, 6.15, 22.97], [-10.65, 3.69, 24.75], [-8.52, 4.92, 27.93], [-10.65, 6.15, 29.7], [-10.65, 3.7, 31.44], [-8.52, 4.89, 33.2], [-10.68, 6.17, 34.93], [-2.12, 3.69, 7.54], [-2.12, 1.24, 9.31], [-4.25, 2.46, 11.05], [-2.13, 3.69, 12.78], [-2.13, 1.23, 14.55], [-4.26, 2.46, 17.73], [-4.26, 0.0, 19.51], [-2.13, 1.23, 21.24], [-4.26, 2.46, 22.97], [-4.26, 0.0, 24.75], [-2.13, 1.23, 27.93], [-4.26, 2.46, 29.7], [-4.26, 7.36, 31.45], [-2.12, 1.2, 33.15], [-4.26, 2.38, 34.91], [-4.25, 0.0, 7.54], [-4.25, 4.92, 9.31], [-6.38, 6.15, 11.05], [-4.26, 7.38, 12.78], [-4.26, 4.92, 14.55], [-6.39, 6.15, 17.73], [-6.39, 3.69, 19.51], [-4.26, 4.92, 21.24], [-6.39, 6.15, 22.97], [-6.39, 3.69, 24.75], [-4.26, 4.92, 27.93], [-6.39, 6.15, 29.7], [-6.39, 3.68, 31.45], [-4.26, 4.89, 33.2], [-6.4, 6.12, 34.99], [-14.9, 3.69, 7.54], [-14.9, 1.24, 9.31], [-17.03, 2.46, 11.05], [-14.91, 3.69, 12.78], [-14.91, 1.23, 14.55], [-0.0, 2.46, 17.73], [-17.04, 0.0, 19.51], [-14.91, 1.23, 21.24], [-0.0, 2.46, 22.97], [-17.04, 0.0, 24.75], [-14.91, 1.23, 27.93], [-17.04, 2.46, 29.7], [-0.0, 7.37, 31.42], [-14.91, 1.28, 33.16], [-0.01, 2.44, 34.94], [-17.03, 0.0, 7.54], [-17.03, 4.92, 9.31], [-2.12, 6.15, 11.05], [-0.0, 7.38, 12.78], [-17.04, 4.92, 14.55], [-2.13, 6.15, 17.73], [-2.13, 3.69, 19.51], [-0.0, 4.92, 21.24], [-2.13, 6.15, 22.97], [-2.13, 3.69, 24.75], [-0.0, 4.92, 27.93], [-2.13, 6.15, 29.7], [-2.14, 3.68, 31.44], [-0.01, 4.9, 33.18], [-2.11, 6.14, 34.96], [-15.67, 0.66, 59.66], [-16.82, 1.85, 58.47], [-2.55, 1.57, 59.4], [-1.39, 1.27, 58.14], [-1.31, 6.86, 57.89], [-15.49, 6.79, 57.93], [-2.71, 5.98, 57.0], [-16.97, 6.0, 57.0], [-1.87, 1.96, 56.6], [-15.53, 4.91, 56.51], [-1.33, 4.82, 56.62], [-1.42, 3.35, 55.67], [-15.42, 1.37, 55.72], [-16.98, 6.94, 55.44], [-2.76, 6.92, 55.41], [-2.82, 3.37, 54.59], [-16.99, 3.31, 54.67], [-15.6, 4.97, 54.36], [-1.33, 7.16, 54.34], [-1.36, 1.38, 53.68], [-15.55, 1.29, 53.52], [-17.02, 2.4, 52.97], [-2.72, 2.39, 52.97], [-1.35, 6.08, 52.97], [-15.55, 3.5, 52.41], [-1.35, 3.41, 52.25], [-1.35, 5.02, 51.6], [-15.55, 7.23, 51.57], [-16.97, 1.47, 51.28], [-2.78, 1.46, 51.28], [-2.78, 5.15, 50.54], [-16.97, 5.15, 50.54], [-15.55, 3.54, 50.24], [-1.35, 1.33, 50.22], [-1.35, 7.1, 49.57], [-15.55, 7.19, 49.4], [-2.72, 6.08, 48.85], [-17.02, 6.08, 48.85], [-1.36, 2.4, 48.85], [-15.55, 4.98, 48.29], [-1.35, 5.07, 48.13], [-1.35, 3.46, 47.48], [-15.55, 1.25, 47.45], [-16.97, 7.01, 47.16], [-2.78, 7.01, 47.16], [-2.78, 3.33, 46.41], [-16.97, 3.33, 46.42], [-15.55, 4.94, 46.12], [-1.35, 7.15, 46.1], [-1.35, 1.38, 45.45], [-15.55, 1.29, 45.28], [-17.02, 2.4, 44.73], [-2.72, 2.39, 44.73], [-1.35, 6.08, 44.73], [-15.57, 3.5, 44.14], [-1.35, 3.42, 44.02], [-1.38, 5.01, 43.35], [-15.5, 7.2, 43.32], [-16.94, 1.42, 43.1], [-2.76, 1.48, 43.03], [-2.76, 5.23, 42.26], [-17.0, 5.25, 42.28], [-15.69, 3.43, 41.94], [-1.3, 1.43, 42.02], [-1.38, 7.35, 41.06], [-15.58, 7.26, 41.16], [-2.78, 6.17, 40.69], [-0.01, 6.18, 40.68], [-0.88, 2.84, 41.09], [-15.62, 5.34, 39.79], [-1.41, 5.3, 39.79], [-1.34, 3.52, 39.55], [-2.95, 2.94, 39.18], [-0.16, 3.17, 38.32], [-15.43, 4.1, 38.05], [-4.32, 0.66, 59.66], [-5.46, 1.85, 58.47], [-8.23, 1.57, 59.4], [-7.07, 1.27, 58.14], [-6.99, 6.86, 57.89], [-4.13, 6.79, 57.93], [-8.39, 5.98, 57.0], [-5.61, 6.0, 57.0], [-7.55, 1.96, 56.6], [-4.17, 4.91, 56.51], [-7.01, 4.82, 56.62], [-7.1, 3.35, 55.67], [-4.06, 1.37, 55.72], [-5.62, 6.94, 55.44], [-8.44, 6.92, 55.41], [-8.49, 3.37, 54.59], [-5.63, 3.31, 54.67], [-4.25, 4.97, 54.36], [-7.01, 7.16, 54.34], [-7.04, 1.38, 53.68], [-4.19, 1.29, 53.52], [-5.66, 2.4, 52.97], [-8.4, 2.39, 52.97], [-7.03, 6.08, 52.97], [-4.19, 3.5, 52.41], [-7.03, 3.41, 52.25], [-7.03, 5.02, 51.6], [-4.19, 7.23, 51.57], [-5.61, 1.47, 51.28], [-8.46, 1.46, 51.28], [-8.46, 5.15, 50.54], [-5.61, 5.15, 50.54], [-4.19, 3.54, 50.24], [-7.03, 1.33, 50.22], [-7.03, 7.1, 49.57], [-4.19, 7.19, 49.4], [-8.4, 6.08, 48.85], [-5.66, 6.08, 48.85], [-7.03, 2.4, 48.85], [-4.19, 4.98, 48.29], [-7.03, 5.07, 48.13], [-7.03, 3.46, 47.48], [-4.19, 1.25, 47.45], [-5.61, 7.01, 47.16], [-8.46, 7.01, 47.16], [-8.46, 3.33, 46.41], [-5.61, 3.33, 46.42], [-4.19, 4.94, 46.12], [-7.03, 7.15, 46.1], [-7.03, 1.38, 45.45], [-4.19, 1.29, 45.28], [-5.66, 2.4, 44.73], [-8.4, 2.39, 44.73], [-7.03, 6.08, 44.73], [-4.21, 3.5, 44.14], [-7.03, 3.42, 44.02], [-7.05, 5.01, 43.35], [-4.15, 7.19, 43.33], [-5.58, 1.42, 43.11], [-8.43, 1.49, 43.02], [-8.44, 5.23, 42.26], [-5.63, 5.25, 42.28], [-4.32, 3.43, 41.94], [-6.97, 1.44, 42.02], [-7.06, 7.35, 41.06], [-4.22, 7.27, 41.17], [-8.46, 6.17, 40.69], [-5.68, 6.19, 40.69], [-6.51, 2.84, 41.08], [-4.27, 5.35, 39.81], [-7.08, 5.3, 39.79], [-6.99, 3.52, 39.55], [-8.61, 2.92, 39.25], [-5.86, 3.22, 38.27], [-4.09, 4.17, 38.02], [-9.99, 0.66, 59.66], [-11.14, 1.85, 58.47], [-13.9, 1.57, 59.4], [-12.75, 1.27, 58.14], [-12.67, 6.86, 57.89], [-9.81, 6.79, 57.93], [-14.07, 5.98, 57.0], [-11.29, 6.0, 57.0], [-13.23, 1.96, 56.6], [-9.85, 4.91, 56.51], [-12.69, 4.82, 56.62], [-12.78, 3.35, 55.67], [-9.74, 1.37, 55.72], [-11.3, 6.94, 55.44], [-14.11, 6.92, 55.41], [-14.17, 3.37, 54.59], [-11.31, 3.31, 54.67], [-9.93, 4.97, 54.36], [-12.69, 7.16, 54.34], [-12.72, 1.38, 53.68], [-9.87, 1.29, 53.52], [-11.34, 2.4, 52.97], [-14.08, 2.39, 52.97], [-12.71, 6.08, 52.97], [-9.87, 3.5, 52.41], [-12.71, 3.41, 52.25], [-12.71, 5.02, 51.6], [-9.87, 7.23, 51.57], [-11.29, 1.47, 51.28], [-14.14, 1.46, 51.28], [-14.14, 5.15, 50.54], [-11.29, 5.15, 50.54], [-9.87, 3.54, 50.24], [-12.71, 1.33, 50.22], [-12.71, 7.1, 49.57], [-9.87, 7.19, 49.4], [-14.08, 6.08, 48.85], [-11.34, 6.08, 48.85], [-12.71, 2.4, 48.85], [-9.87, 4.98, 48.29], [-12.71, 5.07, 48.13], [-12.71, 3.46, 47.48], [-9.87, 1.25, 47.45], [-11.29, 7.01, 47.16], [-14.14, 7.01, 47.16], [-14.14, 3.33, 46.41], [-11.29, 3.33, 46.42], [-9.87, 4.94, 46.12], [-12.71, 7.15, 46.1], [-12.71, 1.38, 45.45], [-9.87, 1.29, 45.28], [-11.34, 2.4, 44.73], [-14.08, 2.39, 44.73], [-12.71, 6.08, 44.73], [-9.89, 3.5, 44.14], [-12.71, 3.42, 44.02], [-12.73, 5.01, 43.35], [-9.82, 7.19, 43.32], [-11.26, 1.41, 43.11], [-14.12, 1.49, 43.02], [-14.12, 5.22, 42.26], [-11.31, 5.25, 42.28], [-10.0, 3.43, 41.94], [-12.65, 1.43, 42.02], [-12.74, 7.34, 41.06], [-9.9, 7.26, 41.17], [-14.14, 6.16, 40.68], [-11.36, 6.18, 40.68], [-12.19, 2.83, 41.09], [-9.94, 5.35, 39.8], [-12.76, 5.29, 39.79], [-12.67, 3.51, 39.55], [-14.28, 2.9, 39.25], [-11.52, 3.19, 38.29], [-9.74, 4.12, 38.04]], "relaxed_positions_A": [[-10.64, 3.69, 7.54], [-10.64, 1.24, 9.31], [-12.77, 2.46, 11.05], [-10.65, 3.69, 12.78], [-10.65, 1.23, 14.55], [-12.78, 2.46, 17.73], [-12.78, 0.0, 19.51], [-10.65, 1.23, 21.24], [-12.78, 2.46, 22.97], [-12.78, 0.0, 24.75], [-10.65, 1.23, 27.93], [-12.78, 2.46, 29.7], [-12.76, 7.37, 31.42], [-10.67, 1.25, 33.17], [-12.79, 2.47, 34.98], [-12.77, 0.0, 7.54], [-12.77, 4.92, 9.31], [-14.9, 6.15, 11.05], [-12.78, 7.38, 12.78], [-12.78, 4.92, 14.55], [-14.91, 6.15, 17.73], [-14.91, 3.69, 19.51], [-12.78, 4.92, 21.24], [-14.91, 6.15, 22.97], [-14.91, 3.69, 24.75], [-12.78, 4.92, 27.93], [-14.91, 6.15, 29.7], [-14.91, 3.71, 31.42], [-12.78, 4.92, 33.17], [-14.9, 6.2, 34.9], [-6.38, 3.69, 7.54], [-6.38, 1.24, 9.31], [-8.51, 2.46, 11.05], [-6.39, 3.69, 12.78], [-6.39, 1.23, 14.55], [-8.52, 2.46, 17.73], [-8.52, 0.0, 19.51], [-6.39, 1.23, 21.24], [-8.52, 2.46, 22.97], [-8.52, 0.0, 24.75], [-6.39, 1.23, 27.93], [-8.52, 2.46, 29.7], [-8.52, 7.37, 31.45], [-6.4, 1.17, 33.16], [-8.51, 2.41, 34.95], [-8.51, 0.0, 7.54], [-8.51, 4.92, 9.31], [-10.64, 6.15, 11.05], [-8.52, 7.38, 12.78], [-8.52, 4.92, 14.55], [-10.65, 6.15, 17.73], [-10.65, 3.69, 19.51], [-8.52, 4.92, 21.24], [-10.65, 6.15, 22.97], [-10.65, 3.69, 24.75], [-8.52, 4.92, 27.93], [-10.65, 6.15, 29.7], [-10.64, 3.69, 31.45], [-8.52, 4.89, 33.21], [-10.67, 6.17, 34.93], [-2.12, 3.69, 7.54], [-2.12, 1.24, 9.31], [-4.25, 2.46, 11.05], [-2.13, 3.69, 12.78], [-2.13, 1.23, 14.55], [-4.26, 2.46, 17.73], [-4.26, 0.0, 19.51], [-2.13, 1.23, 21.24], [-4.26, 2.46, 22.97], [-4.26, 0.0, 24.75], [-2.13, 1.23, 27.93], [-4.26, 2.46, 29.7], [-4.27, 7.36, 31.45], [-2.11, 1.2, 33.15], [-4.25, 2.38, 34.92], [-4.25, 0.0, 7.54], [-4.25, 4.92, 9.31], [-6.38, 6.15, 11.05], [-4.26, 7.38, 12.78], [-4.26, 4.92, 14.55], [-6.39, 6.15, 17.73], [-6.39, 3.69, 19.51], [-4.26, 4.92, 21.24], [-6.39, 6.15, 22.97], [-6.39, 3.69, 24.75], [-4.26, 4.92, 27.93], [-6.39, 6.15, 29.7], [-6.39, 3.67, 31.46], [-4.26, 4.88, 33.21], [-6.39, 6.11, 34.98], [-14.9, 3.69, 7.54], [-14.9, 1.24, 9.31], [-17.03, 2.46, 11.05], [-14.91, 3.69, 12.78], [-14.91, 1.23, 14.55], [0.0, 2.46, 17.73], [-17.04, 0.0, 19.51], [-14.91, 1.23, 21.24], [0.0, 2.46, 22.97], [-17.04, 0.0, 24.75], [-14.91, 1.23, 27.93], [-17.04, 2.46, 29.7], [-0.0, 7.36, 31.42], [-14.9, 1.28, 33.16], [-0.0, 2.44, 34.95], [-17.03, 0.0, 7.54], [-17.03, 4.92, 9.31], [-2.12, 6.15, 11.05], [0.0, 7.38, 12.78], [-17.04, 4.92, 14.55], [-2.13, 6.15, 17.73], [-2.13, 3.69, 19.51], [0.0, 4.92, 21.24], [-2.13, 6.15, 22.97], [-2.13, 3.69, 24.75], [0.0, 4.92, 27.93], [-2.13, 6.15, 29.7], [-2.13, 3.68, 31.45], [-0.0, 4.91, 33.18], [-2.11, 6.13, 34.96], [-15.68, 0.65, 59.66], [-16.82, 1.85, 58.48], [-2.55, 1.56, 59.4], [-1.39, 1.26, 58.14], [-1.31, 6.86, 57.89], [-15.49, 6.78, 57.93], [-2.71, 5.98, 57.01], [-16.97, 5.99, 57.0], [-1.87, 1.95, 56.6], [-15.53, 4.9, 56.52], [-1.33, 4.82, 56.63], [-1.42, 3.35, 55.68], [-15.42, 1.36, 55.73], [-16.98, 6.94, 55.44], [-2.76, 6.92, 55.41], [-2.82, 3.37, 54.59], [-16.99, 3.3, 54.67], [-15.61, 4.97, 54.36], [-1.33, 7.15, 54.34], [-1.36, 1.37, 53.68], [-15.55, 1.29, 53.52], [-17.02, 2.39, 52.97], [-2.73, 2.39, 52.97], [-1.36, 6.08, 52.97], [-15.55, 3.5, 52.41], [-1.36, 3.41, 52.25], [-1.36, 5.01, 51.6], [-15.55, 7.23, 51.58], [-16.97, 1.46, 51.28], [-2.78, 1.46, 51.28], [-2.78, 5.15, 50.54], [-16.97, 5.15, 50.54], [-15.55, 3.54, 50.24], [-1.36, 1.32, 50.22], [-1.36, 7.09, 49.57], [-15.55, 7.18, 49.4], [-2.73, 6.08, 48.85], [-17.02, 6.08, 48.85], [-1.36, 2.39, 48.85], [-15.55, 4.98, 48.29], [-1.36, 5.07, 48.13], [-1.36, 3.46, 47.48], [-15.55, 1.25, 47.46], [-16.97, 7.01, 47.16], [-2.78, 7.01, 47.16], [-2.78, 3.32, 46.42], [-16.97, 3.32, 46.42], [-15.55, 4.94, 46.12], [-1.36, 7.15, 46.1], [-1.35, 1.38, 45.45], [-15.55, 1.29, 45.28], [-17.02, 2.39, 44.73], [-2.73, 2.39, 44.73], [-1.36, 6.08, 44.73], [-15.57, 3.5, 44.13], [-1.35, 3.41, 44.01], [-1.38, 5.01, 43.35], [-15.5, 7.2, 43.32], [-16.94, 1.41, 43.1], [-2.76, 1.47, 43.03], [-2.77, 5.23, 42.26], [-17.0, 5.25, 42.27], [-15.69, 3.43, 41.95], [-1.31, 1.43, 42.01], [-1.38, 7.34, 41.06], [-15.58, 7.26, 41.16], [-2.78, 6.17, 40.69], [-0.01, 6.18, 40.67], [-0.9, 2.84, 41.09], [-15.62, 5.33, 39.79], [-1.41, 5.3, 39.78], [-1.34, 3.51, 39.53], [-2.93, 2.94, 39.12], [-0.15, 3.16, 38.32], [-15.42, 4.1, 38.05], [-4.32, 0.65, 59.66], [-5.46, 1.85, 58.48], [-8.23, 1.56, 59.4], [-7.07, 1.26, 58.14], [-6.99, 6.86, 57.89], [-4.13, 6.78, 57.93], [-8.39, 5.98, 57.01], [-5.61, 5.99, 57.0], [-7.55, 1.95, 56.6], [-4.18, 4.9, 56.52], [-7.01, 4.82, 56.63], [-7.1, 3.35, 55.68], [-4.07, 1.36, 55.73], [-5.62, 6.94, 55.44], [-8.44, 6.92, 55.41], [-8.5, 3.37, 54.59], [-5.63, 3.3, 54.67], [-4.25, 4.97, 54.36], [-7.01, 7.15, 54.34], [-7.04, 1.37, 53.68], [-4.19, 1.29, 53.52], [-5.66, 2.39, 52.97], [-8.4, 2.39, 52.97], [-7.04, 6.08, 52.97], [-4.19, 3.5, 52.41], [-7.04, 3.41, 52.25], [-7.03, 5.01, 51.6], [-4.2, 7.23, 51.58], [-5.61, 1.46, 51.28], [-8.46, 1.46, 51.28], [-8.46, 5.15, 50.54], [-5.61, 5.15, 50.54], [-4.2, 3.54, 50.24], [-7.04, 1.32, 50.22], [-7.04, 7.09, 49.57], [-4.2, 7.18, 49.4], [-8.4, 6.08, 48.85], [-5.67, 6.08, 48.85], [-7.04, 2.39, 48.85], [-4.2, 4.98, 48.29], [-7.04, 5.07, 48.13], [-7.04, 3.46, 47.48], [-4.19, 1.25, 47.46], [-5.61, 7.01, 47.16], [-8.46, 7.01, 47.16], [-8.46, 3.32, 46.42], [-5.61, 3.32, 46.42], [-4.2, 4.94, 46.12], [-7.03, 7.15, 46.1], [-7.03, 1.38, 45.45], [-4.19, 1.29, 45.28], [-5.66, 2.39, 44.73], [-8.4, 2.39, 44.73], [-7.04, 6.08, 44.73], [-4.21, 3.5, 44.13], [-7.03, 3.41, 44.01], [-7.06, 5.01, 43.36], [-4.15, 7.2, 43.33], [-5.58, 1.41, 43.1], [-8.44, 1.48, 43.02], [-8.45, 5.22, 42.26], [-5.64, 5.25, 42.28], [-4.33, 3.44, 41.95], [-6.97, 1.44, 42.01], [-7.06, 7.35, 41.06], [-4.22, 7.27, 41.17], [-8.46, 6.17, 40.69], [-5.68, 6.19, 40.69], [-6.52, 2.83, 41.08], [-4.27, 5.33, 39.82], [-7.08, 5.3, 39.79], [-6.99, 3.52, 39.54], [-8.6, 2.91, 39.2], [-5.84, 3.22, 38.26], [-4.09, 4.2, 38.01], [-10.0, 0.65, 59.66], [-11.14, 1.85, 58.48], [-13.91, 1.56, 59.4], [-12.75, 1.26, 58.14], [-12.67, 6.86, 57.89], [-9.81, 6.78, 57.93], [-14.07, 5.98, 57.01], [-11.29, 5.99, 57.0], [-13.23, 1.95, 56.6], [-9.85, 4.9, 56.52], [-12.69, 4.82, 56.63], [-12.78, 3.35, 55.68], [-9.74, 1.36, 55.73], [-11.3, 6.94, 55.44], [-14.12, 6.92, 55.41], [-14.18, 3.37, 54.59], [-11.31, 3.3, 54.67], [-9.93, 4.97, 54.36], [-12.69, 7.15, 54.34], [-12.72, 1.37, 53.68], [-9.87, 1.29, 53.52], [-11.34, 2.39, 52.97], [-14.08, 2.39, 52.97], [-12.71, 6.08, 52.97], [-9.87, 3.5, 52.41], [-12.71, 3.41, 52.25], [-12.71, 5.01, 51.6], [-9.88, 7.23, 51.58], [-11.29, 1.46, 51.28], [-14.14, 1.46, 51.28], [-14.14, 5.15, 50.54], [-11.29, 5.15, 50.54], [-9.87, 3.54, 50.24], [-12.71, 1.32, 50.22], [-12.71, 7.09, 49.57], [-9.87, 7.18, 49.4], [-14.08, 6.08, 48.85], [-11.34, 6.08, 48.85], [-12.71, 2.39, 48.85], [-9.88, 4.98, 48.29], [-12.71, 5.07, 48.13], [-12.71, 3.46, 47.48], [-9.87, 1.25, 47.46], [-11.29, 7.01, 47.16], [-14.14, 7.01, 47.16], [-14.14, 3.32, 46.42], [-11.29, 3.32, 46.42], [-9.87, 4.94, 46.12], [-12.71, 7.15, 46.1], [-12.71, 1.38, 45.45], [-9.87, 1.29, 45.28], [-11.34, 2.39, 44.73], [-14.08, 2.39, 44.73], [-12.71, 6.08, 44.73], [-9.89, 3.5, 44.13], [-12.71, 3.41, 44.01], [-12.74, 5.01, 43.35], [-9.82, 7.2, 43.32], [-11.26, 1.41, 43.1], [-14.12, 1.48, 43.02], [-14.13, 5.21, 42.25], [-11.32, 5.25, 42.28], [-10.0, 3.43, 41.95], [-12.65, 1.43, 42.01], [-12.74, 7.34, 41.06], [-9.9, 7.27, 41.16], [-14.14, 6.16, 40.68], [-11.36, 6.18, 40.68], [-12.19, 2.83, 41.08], [-9.94, 5.33, 39.8], [-12.76, 5.29, 39.78], [-12.66, 3.51, 39.54], [-14.26, 2.89, 39.2], [-11.5, 3.2, 38.27], [-9.74, 4.14, 38.04]], "largest_force_eV_per_A": 0.026}, "notes_on_the_results": {"warnings": ["Spin–orbit coupling may close or invert Bi₂Te₂S's gap, so its edges may be out by a few tenths of an eV.", "The comparison with measurements had no search of the whole zone, and took every spin–orbit shift from r²SCAN, so it doesn't test how the edges of Bi₂Te₂S and Bi₂Al₄O₉ are found here."]}, "run_times": ["structure search with the learned potential PET-MAD and D3 (345 atoms): 1,438 s on 16 vCPUs (AMD EPYC).", "r²SCAN+rVV10 potentials and edges of a bulk crystal in our DFT code, 2 runs (5 to 30 atoms): 7 to 14 s each on 16 vCPUs (AMD EPYC).", "HSE06 band edges of a bulk crystal in our DFT code (5 atoms): 16 s on 16 vCPUs (AMD EPYC).", "HSE06 band edges of a bulk crystal in our DFT code (30 atoms): 16 s on 60 vCPUs (AMD EPYC).", "r²SCAN+rVV10 relaxation of a slab in our DFT code (345 atoms): 1,487 s on 60 vCPUs (AMD EPYC).", "r²SCAN+rVV10 single point of a slab in our DFT code (345 atoms): 1,200 s on 60 vCPUs (Intel Xeon).", "r²SCAN+rVV10 relaxation of a slab in our DFT code, 2 runs (120 to 225 atoms): 165 to 227 s each on 16 vCPUs (Intel Xeon).", "r²SCAN+rVV10 single point of a slab in our DFT code, 2 runs (120 to 225 atoms): 256 to 385 s each on 16 vCPUs (Intel Xeon).", "HSE06 band edges of Bi₂Te₂S, at listed points and over the zone, in our DFT code (5 atoms): 21 s on 16 vCPUs (Intel Xeon).", "HSE06 band edges of Bi₂Te₂S over the zone, without and with spin–orbit coupling, each started from r²SCAN, in our DFT code (5 atoms): 418 s on 16 vCPUs (Intel Xeon).", "HSE06 band edges of Bi₂Al₄O₉, at listed points and over the zone, in our DFT code (30 atoms): 19 s on 16 vCPUs (AMD EPYC).", "HSE06 band edges of Bi₂Al₄O₉ over the zone, without and with spin–orbit coupling, each started from r²SCAN, in our DFT code (30 atoms): 317 s on 16 vCPUs (Intel Xeon)."]}